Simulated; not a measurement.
{"film": "amorphous InGaZnO₄ (cooled at 3 K/ps)", "defect": "one F in place of an O", "series": "F atoms in place of O in amorphous InGaZnO₄ (cooled at 3 K/ps), from site to site", "method": "Plane-wave PAW DFT in our DFT code, at the one k-point (¼, ¼, ¼) and at the film's own fixed lattice. r²SCAN found the structures, with the middle of a smooth cutoff at 330 eV in the searches and then at 540 eV. HSE06, DD-PBE0 and HISS are single points at those structures, at 510 eV. DD-PBE0 has 1/ε∞ = 0.275 of exact exchange, by the film's calculated ε∞, and HISS is a double range-separated hybrid. An even number of electrons was relaxed without spin, and then tested for a lower magnetic state in r²SCAN, but not in the hybrids. \"HSE06, relaxed\" is no single point, but has each structure converged again in HSE06. At each charge DFT relaxed starting structures about the site. Where a first round of those gave a form of the wanted sort, with an even number of electrons, a learned potential proposed more. The lowest form of that sort was taken, which needn't be the lowest in the cell. Where hops were searched, it then settled, step by step, into any lower minimum that it reaches with its charge kept, either over less than 0.2 eV or, if that minimum is no hop away, by a way no higher than its lowest hop. The film wasn't annealed about it. At +1 it's the ion F⁻ at the chosen O's site, or within 2.5 Å of it. At −1, r²SCAN searched for a form that traps two further electrons on metals, of which one lies within 4.2 Å of that site or of the ion. Where there is none, or the level (+1/−1) lies over the conduction edge, it's a shallow donor as far as this search shows, and any such trap is at most metastable. Its starts had the ion at or beside its site, so that form and level are for an ion that has had no time to diffuse away. Parting into a neutral vacancy and a distant ion is often lower, and is estimated apart, where both were calculated. That adds the vacancy's formation energy to that of the added ion that is its cell's lowest in r²SCAN, with no interaction or barrier. Charge 0 wasn't searched, since all three traps of one electron that we tested gave it to the band in a larger cell. A hop moves the defect by over 1.5 Å, or changes which anions are bonded to each other. It keeps its charge all the way, and in r²SCAN has a barrier back of at least 0.15 eV. Ways on which the charge leaves for a band weren't aimed at, and don't count. A move of under 2.5 Å counts only if the ion both loses a metal and gains one. Changing places with an O was hardly searched. A hop may only cross the void that it's in, and leaving that can take several times as much, so the lowest doesn't show how mobile it is. Its hops were aimed at places between the film's atoms. Most leave its own site vacant, though an O may move in. Those by way of a second vacancy, which may be far lower, weren't searched. A hop's barrier is r²SCAN's highest saddle over the start, with no zero-point energy or correction for images. Where it has several, those within 0.1 eV of that one were tested too, and some lower ones, as where its prefactor is large. Its rate adds the waiting time over any of them that lengthens the wait by a quarter or more in some method. An untested one may still be the slowest. A rate is along that one way, and counts no time in any minimum but the start. A hop's end may fall further. A single hop may be undone, so these aren't the activation energies of diffusion. Climbing-image nudged elastic bands (NEBs) ran towards the likeliest neighbouring minima. A saddle was sought at each hump, and any that converged was relaxed down both sides, until saddles, or NEBs with no hump, joined the two ends, or a few rounds had run. The lowest hops found are given, with each sort of end in turn. Rates are from harmonic transition-state theory with quantum modes and no thermal expansion, times Skodje and Truhlar's tunnelling factor for a parabolic barrier. A prefactor is one saddle's rate divided by exp(−barrier/kT), so it includes the zero-point energy, which the barrier leaves out. Every method's rate has r²SCAN's prefactor, in which any other mode within 15 cm⁻¹ of zero counts as 15. The modes are the whole cell's, at the lower cutoff. Structures and charges are r²SCAN's. A way that was still unjoined after a few rounds of NEBs was dropped, unless those put it under every joined hop, in which case more were run. In, Ga and Zn count as bonded to O, F or N within 2.65, 2.35 and 2.5 Å, and to Cl within 0.35 more. Two anions are bonded within 2.1 Å, or 2.3 with Cl. A metal's count of O leaves out an added O₂. Its bond to O is broken or made if it passes that length by 0.15 Å on both sides.", "film's_making": "The film is modelled by 8 cubic, periodic and stoichiometric cells of 168 atoms, with no surface and no hydrogen of their own. A learned potential cooled each from a melt, at 3 K/ps from 1,900 to 700 K, at no pressure. r²SCAN relaxed the cells to zero pressure, though a cube keeps a shear stress of about 1 GPa, and aged them: it put a vacancy (neutral, and +2) or a proton at each O, or a hydride beside each metal atom, relaxed, undid that and relaxed again, and kept any form that was over 0.04 eV lower with no O–O or metal–metal bond. A wider search can still find lower ones. A sputtered or ALD film isn't made so, and its structure may differ.", "known_errors": "At 14 sites of seven such defects in two compositions, r²SCAN's search was repeated with about twice the starts and paths. Two, of F and Cl in an O's place, found lower starts and hadn't ended. Of the others' 14 lowest barriers, eight stayed within 0.05 eV, and six fell, by 3 to 23%, so a lower hop is often missed. Converged again in cells four times as large, in r²SCAN at the lower cutoff, 13 barriers moved by 0.06 eV (root mean square; 4% of their mean), and one of them by about 20%. Another, which moves 26 atoms, didn't converge there. At the same structures, 94 r²SCAN barriers, none of them O₂'s, differed in VASP by 0.05 eV (root mean square; 4% of their mean), and the oxide ion's by 9%. Against the RPA at the same structures, 131 barriers of F, Cl, N₂ and the oxide ion differed by 8% in r²SCAN, 4% in HSE06, 5% in DD-PBE0 and 14% in HISS (root mean squares, over their mean of 1.3 eV). These defects' prefactors weren't tested, and nor was the harmonic approximation.", "lab_check": "We know of no measured barrier or rate that is surely this defect's, so these values are unchecked.", "cell": {"atoms": "In24 Ga24 Zn24 O96", "side_Å": 12.9, "film's_density_g/cm³": 5.88}, "site": "cell 7, site 114 (In3Zn), an O that was chosen at random, apart from its cell's others", "charges": [{"charge": "+1", "start": {"it_is": "a fluoride ion", "its_anions": [{"atom": "F", "its_metals_(and_how_many_O_each_has)": "In at 2.19 Å (5 O), In at 2.20 Å (6 O), In at 2.40 Å (4 O)", "Bader_charge_e": -0.8}]}, "search": "18 relaxations at neighbouring places, 17 NEBs and 19 saddles, some of which may be the same", "hops": [{"hop": "F moves to another place", "its_move_Å": 4.9, "its_metals": {"kept": "none", "lost": "In3", "gained": "InGaZn"}, "from_its_site_at_the_start_and_the_end_Å": [0.1, 4.8], "an_O_ends_within_1_Å_of_where_it_was": false, "saddles_on_the_way": 1, "film's_change": {"furthest_move": "F by 4.90 Å", "move_over_0.5_Å": "1 F and 1 Zn", "bonds_broken": "1 Zn–O"}, "saddle": {"its_unstable_mode_moves_most": "F", "its_anions": [{"atom": "F", "its_metals_(and_how_many_O_each_has)": "Ga at 1.95 Å (4 O)", "Bader_charge_e": -0.82}], "atoms_within_3.5_Å_of_the_moving_F_xyz": "F 0.00 0.00 0.00; Ga -1.78 0.15 0.79; O -2.24 0.74 -0.95; O -1.09 -1.04 2.06; Ga 2.39 -0.34 -1.50; O 1.43 0.93 -2.37; O 2.93 0.08 0.22; Zn -2.01 -0.89 -2.02; Zn -0.01 -2.59 1.55; Zn 0.34 -0.31 3.04; O -1.95 1.65 1.92; O 1.49 2.87 0.27; O 1.81 -2.55 0.86; Zn -1.32 2.46 -1.72; O -1.47 -2.67 -1.36; O 2.21 0.11 2.71", "imaginary_wavenumber_cm⁻¹": 71}, "end": {"it_is": "a fluoride ion", "its_anions": [{"atom": "F", "its_metals_(and_how_many_O_each_has)": "Ga at 2.01 Å (4 O), In at 2.24 Å (5 O), Zn at 2.39 Å (4 O)", "Bader_charge_e": -0.8}]}, "end_over_the_start_eV": {"r²SCAN": 1.21, "HSE06": 1.28, "DD-PBE0": 1.32, "HISS": 1.48, "HSE06, relaxed": 1.26}, "barrier_eV": {"r²SCAN": 2.29, "HSE06": 2.32, "DD-PBE0": 2.37, "HISS": 2.57, "HSE06, relaxed": 2.3}, "barrier's_range_across_methods": {"eV": 0.28, "percent_of_their_mean": 12}, "zero-point_change_eV": -0.04, "rates": {"100 °C": {"prefactor_THz": 48.0, "log10_of_the_rate_per_second": {"r²SCAN": -17.3, "HSE06": -17.6, "DD-PBE0": -18.3, "HISS": -21.1, "HSE06, relaxed": -17.4}, "range_in_decades": 3.8}, "250 °C": {"prefactor_THz": 41.0, "log10_of_the_rate_per_second": {"r²SCAN": -8.5, "HSE06": -8.7, "DD-PBE0": -9.2, "HISS": -11.2, "HSE06, relaxed": -8.6}, "range_in_decades": 2.7}, "400 °C": {"prefactor_THz": 39.0, "log10_of_the_rate_per_second": {"r²SCAN": -3.6, "HSE06": -3.8, "DD-PBE0": -4.1, "HISS": -5.7, "HSE06, relaxed": -3.6}, "range_in_decades": 2.1}}}], "barriers_of_the_other_hops_that_were_found,_in_r²SCAN_at_the_lower_cutoff_eV": [2.33, 2.59, 2.7, 2.78]}], "note_on_the_runs": "A run of rough relaxations has up to four, with the time of all and the steps of the longest.", "run_times": ["rough r²SCAN relaxations of a search, in our DFT code, 5 runs (168 atoms): 581 to 2,387 s each on 4 vCPUs (AMD EPYC, Intel Xeon).", "rough r²SCAN bands, with their saddles and descents, in our DFT code, 17 runs (168 atoms): 820 to 4,198 s each on 4 vCPUs (AMD EPYC, Intel Xeon).", "r²SCAN saddle search and single point, in our DFT code (168 atoms): 231 s on 8 vCPUs (AMD EPYC).", "single points in HSE06, DD-PBE0, HISS, with the search for lower states, in our DFT code, 2 runs (168 atoms): 40 to 44 s each on one H100.", "HSE06 saddle search and single point, in our DFT code (168 atoms): 38 s on one H100.", "r²SCAN relaxation and single point, in our DFT code (168 atoms): 397 s on 8 vCPUs (Intel Xeon).", "HSE06 relaxation and single point, in our DFT code (168 atoms): 24 s on one H100.", "the whole cell's rough r²SCAN force constants, by finite differences, in our DFT code, 2 runs (168 atoms): 205 to 212 s each on one H100."]}